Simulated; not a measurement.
{"formula": "Zr2Co3Cu4", "space_group": "Fmmm", "property": "orbital make-up of the electronic states", "method": {"name": "r²SCAN, with Löwdin's projections of the states", "program": "our DFT code", "known_error": "In our tests on 61 crystals, our DFT code and VASP agreed within 0.05 eV on a centre and 1 point on a share nine times in ten, but another choice of orbitals often changes a share by 10 to 60% of itself, and typically moves a centre by 0.1 eV, or by 0.3 for an early metal's d and 0.7 for a metal's p."}, "notes": ["Our DFT code projects the states on free atoms' orbitals, made orthogonal by Löwdin's method, and our own script averages over energy, so counts and shares are approximate.", "A shell's centre is the mean energy of the middle 80% of its filled states, over all its element's atoms, and its marks are the means around their 10% and 90% points. Its count includes its share of the bonds, so a formally empty shell has one too.", "Energies are from the Fermi level, and states are counted down to −12 eV, or −17 for Zr 4d. A shell may have gaps between its marks, so its centre is a mean and needn't be a level. Weight in a distant band can pull a mark far out, and the centre too.", "Densities of states are of both spins, and are converged to about 5%, except beside narrow peaks and in dips. Those at the Fermi level are averaged over about 0.1 eV, so beside a steep edge they take in its tail.", "The rest of the states lies in shells that aren't named, such as most elements' outer s, or in no orbital, as between the atoms. Most metals' empty p shells aren't projected on, so their neighbours' counts and shares take in part of that weight.", "The remaining notes are on the crystal's structure and ground state.", "r²SCAN can give a metal moments that are too large, or that the real one lacks, and can choose the wrong order."], "structure": {"cell": {"a": 4.674, "b": 8.236, "c": 12.566}, "sites": [["Zr", "8i", 0, 0, 0.3741], ["Co", "4a", 0, 0, 0], ["Co", "8e", 0.25, 0.25, 0], ["Cu", "16m", 0, 0.1627, 0.1739]], "relaxed_in": "r²SCAN", "starting_structure": "a guess, made by putting other elements into another crystal's structure, and relaxing or resizing it with learned potentials"}, "values": {"filled_shells": {"Zr 4d": {"electrons_per_atom": 3.3, "centre_eV": -2.66, "lower_mark_eV": -5.2, "upper_mark_eV": -0.5}, "Co 3d": {"electrons_per_atom": 7.8, "centre_eV": -2.64, "lower_mark_eV": -4.5, "upper_mark_eV": -1.0}, "Cu 3d": {"electrons_per_atom": 9.7, "centre_eV": -3.39, "lower_mark_eV": -4.5, "upper_mark_eV": -2.2}}, "states_at_the_fermi_level_per_eV_per_atom": 0.56, "mean_states_per_eV_per_atom_in_ranges_from_the_fermi_level": {"−1.5 to 0 eV": 0.68, "−0.3 to 0 eV": 0.49, "0 to 0.3 eV": 0.55, "0 to 1.5 eV": 0.68}, "shares_at_the_fermi_level_percent": {"Co 3d": 38, "Zr 4d": 31, "Cu 3d": 7, "the rest": 23}, "states_at_the_fermi_level_per_eV_per_atom_of_its_element": {"Zr 4d": 0.79, "Co 3d": 0.65, "Cu 3d": 0.093}}, "ground_state": {"method": "r²SCAN", "program": "our DFT code", "energy_above_hull_meV_per_atom": 0, "magnetic_order": "ferromagnetic"}, "notes_on_the_results": {"notes": ["Within 1.5 eV of the Fermi level the density of states, per eV and atom and averaged over about 0.1 eV, is highest (1.11) at +1.00 eV. Within 1.5 eV of the Fermi level it is lowest (0.47) at −0.20 eV."]}, "run_times": {"this_property": ["Our DFT code, r²SCAN single point with density of states (9 atoms, 9×9×9 k-mesh, 17×17×17 k-mesh for the density of states, spin-polarised): 98 s on 16 vCPUs (AMD EPYC)."]}}